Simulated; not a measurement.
{"formula": "K2MnH9", "space_group": "P-62m", "property": "elastic stiffness", "method": {"name": "r²SCAN, from the stresses under strains of about 1% with the atoms relaxed, at 0 K", "program": "dft", "known_error": "In our tests of r²SCAN on semiconductors and insulators without moments, the bulk modulus was typically 6% from the measured one (167 crystals), and the shear modulus 4%, mostly too high (57)."}, "notes": ["The constants are the independent ones, in Voigt's notation, with x along a and y in the plane of a and b.", "The first three moduli are a polycrystal's, as Hill's means of Reuss's and Voigt's bounds, and they give the sound speeds and the Debye temperature. The hydrostatic bulk modulus is a single crystal's, in the limit of zero pressure. The minimum conductivity is Cahill's estimate of what vibrations alone would carry in the same solid fully disordered, at high temperature, and isn't the crystal's.", "An elastically stable crystal can still have unstable vibrations.", "The remaining notes are on the crystal's structure and ground state.", "The gap in r²SCAN is typically 20 to 30% too narrow, by our tests."], "values": {"bulk_modulus_GPa": 20.9, "shear_modulus_GPa": 9.6, "young_modulus_GPa": 24.9, "poisson_ratio": 0.3, "elastically_stable": true, "elastic_constants_GPa": {"C11": 33.8, "C12": 17.2, "C13": 13.6, "C33": 32.0, "C44": 10.8}, "density_g_per_cm3": 1.8, "hydrostatic_bulk_modulus_GPa": 20.8, "bulk_modulus_bounds_GPa": [20.8, 20.9], "shear_modulus_bounds_GPa": [9.5, 9.7], "universal_anisotropy_index": 0.11, "bulk_over_shear_modulus": 2.18, "young_moduli_along_x_y_z_GPa": [23.4, 23.4, 24.7], "linear_compressibilities_along_x_y_z_per_TPa": [14.6, 14.6, 18.9], "longitudinal_sound_speed_km_per_s": 4.32, "transverse_sound_speed_km_per_s": 2.3, "mean_sound_speed_km_per_s": 2.57, "debye_temperature_K": 345, "minimum_lattice_thermal_conductivity_W_per_m_K": 1.0}, "structure": {"cell": {"a": 9.196, "c": 5.371}, "sites": [["K", "3f", 0.4089, 0, 0], ["K", "3g", 0.7385, 0, 0.5], ["Mn", "1a", 0, 0, 0], ["Mn", "2d", "1/3", "2/3", 0.5], ["H", "3f", 0.8348, 0, 0], ["H", "6i", 0.1203, 0, 0.1981], ["H", "6k", 0.1535, 0.5219, 0.5], ["H", "12l", 0.2307, 0.6922, 0.2952]], "relaxed_in": "r²SCAN", "starting_structure": "a guess, made by putting other elements into another crystal's structure, and relaxing or resizing it with learned potentials"}, "ground_state": {"method": "r²SCAN", "program": "dft", "energy_above_hull_meV_per_atom": 0, "magnetic_order": "none"}, "run_times": {"this_property": ["r²SCAN relaxation in a fixed cell for the elastic constants, 5 runs (36 atoms, 96 k-points): from 19 s (2 steps) to 61 s (5 steps) on 16 vCPUs (Intel Xeon), summing to 3.0 min."]}}